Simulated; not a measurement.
{"formula": "Ta9O21(AsO4)", "space_group": "I-4", "property": "effective masses", "method": {"name": "r²SCAN without spin–orbit coupling or phonons, as the bare bands' conductivity masses, averaged over each edge's carriers at 300 K", "program": "The DFT code and BoltzTraP2 26.3.1", "known_error": "We have no test on bands as narrow as its holes', whose masses depend strongly on the functional, and whose real carriers often hop as small polarons, while in our tests the electrons' masses of 12 semiconductors were 8% off HSE06's."}, "notes": ["A carrier's mass is the harmonic mean over directions.", "The distance to the next band is the least at one k-point, among the states within 0.1 eV of the edge.", "A density-of-states mass gives the effective density of states at 300 K, and can lie under the conductivity mass where a band isn't parabolic.", "Spin–orbit coupling on its heavy atoms can change the masses markedly.", "Coordinates of k are in the reciprocal axes of the conventional cell.", "The remaining notes are on the crystal's structure and ground state.", "In a wide-gap oxide of Ti, V, Nb, Ta, Mo or W, the gap in r²SCAN is typically 0 to 15% below the measured edge of absorption, by our tests."], "values": {"electron_mass_mₑ": 1.1, "electron_masses_by_direction_mₑ": {"in the ab plane": 0.85, "along c": 2.1}, "electron_density_of_states_mass_mₑ": 1.8, "effective_density_of_conduction_states_at_300_K_per_cm3": 5.8e+19, "conduction_bottom_at": "near k = (1, 0, 0.26)", "distance_to_the_next_conduction_band_eV": 0.34, "hole_mass_mₑ": 11, "hole_masses_by_direction_mₑ": {"in the ab plane": 13, "along c": 9.6}, "hole_density_of_states_mass_mₑ": 8.0, "effective_density_of_valence_states_at_300_K_per_cm3": 5.7e+20, "valence_top_at": "zone-boundary point k = (0.5, 0.5, 0.5)", "distance_to_the_next_valence_band_eV": 0.02}, "structure": {"cell": {"a": 15.696, "c": 3.829}, "sites": [["Ta", "2a", 0, 0, 0], ["Ta", "8g", 0.1043, 0.22, 0.9957], ["Ta", "8g", 0.1174, 0.6752, 0.9991], ["As", "2c", 0, 0.5, 0.25], ["O", "2b", 0, 0, 0.5], ["O", "8g", 0.0106, 0.7205, 0.9954], ["O", "8g", 0.052, 0.1159, 0.9986], ["O", "8g", 0.0536, 0.427, 0.4857], ["O", "8g", 0.1133, 0.2524, 0.4947], ["O", "8g", 0.1468, 0.6579, 0.5061], ["O", "8g", 0.1758, 0.7825, 0.0113]], "relaxed_in": "r²SCAN", "starting_structure": "a guess, made by putting other elements into another crystal's structure, and relaxing or resizing it with learned potentials"}, "ground_state": {"method": "r²SCAN", "program": "dft", "energy_above_hull_meV_per_atom": 0, "magnetic_order": "none"}, "run_times": {"this_property": ["r²SCAN single point with band energies, 5 runs (35 atoms, 24 k-points): from 18 s (bands at 24 k-points) to 2.5 min (bands at 320 k-points) on 16 vCPUs (AMD EPYC), summing to 8.1 min.", "r²SCAN single point with band energies (35 atoms, 24 k-points, bands at 1 k-point): 26 s on 4 vCPUs (AMD EPYC).", "BoltzTraP2, band interpolation and Boltzmann transport (35 atoms, 12 bands, 409 irreducible k-points): 5 s on 4 vCPUs (AMD EPYC).", "Together these used 2.2 vCPU-hours."]}}